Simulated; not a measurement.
{"series": "Adsorption of Cl on GaN(0001)", "what_changes": "how the surface is ended", "about": "These values are gathered from the members' own records, and the series may have further members that aren't given here. A pair of members is compared in the methods that have both. The methods disagree on it if two put it in opposite orders, each by more than any stated margin, and it's otherwise too close to tell if one is within that margin. Signs are counted likewise. A percentage is null where the mean size is within the margin. Agreement between methods doesn't show that they're right.", "quantities": [{"quantity": "adsorption energy, in eV", "methods_and_checks": ["Plane-wave PAW DFT, with one adsorbate in a periodic slab's cell. A learned potential proposed the poses, r²SCAN+rVV10 relaxed the best, and the other functionals took its lowest structure, which they relaxed again on metals and left as it was elsewhere, so another form may be lower in them. Each value is for the lowest structure found in which the adsorbate stays whole, counted from the clean slab and the free adsorbate, and is negative for binding. A member that reacted in every start, or in effect in its lowest structure, is missing. Reactions weren't searched for and no barrier was calculated, so a member with no remark on a lower product may be only metastable too. Members can also differ in their cell, as each one's coverage shows, and unlike surfaces in their slab's thickness and in how fully they're ended."], "members": [{"member": "GaN(0001), with three Cl for every four top Ga atoms", "note": "1.0 per nm²; Cl bonded to the surface's Ga at 2.25 Å; the search also met a lower product of a reaction, at -1.17 eV in r²SCAN+rVV10; its class is unchecked against measurements", "r²SCAN+rVV10": -1.02, "rev-vdW-DF2": -1.09, "RPBE-D3": -0.86, "HSE06-D3": -0.83, "ωB97M-V": -0.43}, {"member": "GaN(0001), with three F for every four top Ga atoms", "note": "1.0 per nm²; Cl bonded to the surface's Ga at 2.45 Å, with 2 Ga–F bonds of the slab opened; this state may have a partly filled band, so its energy may depend more than usual on the coverage; its class is unchecked against measurements; its own record has a doubt", "r²SCAN+rVV10": -1.86, "rev-vdW-DF2": -1.88, "RPBE-D3": -1.51, "HSE06-D3": -0.96}, {"member": "GaN(0001), with H on three in four of the top Ga atoms", "note": "1.0 per nm²; Cl bonded to the surface's Ga at 2.16 Å; this state may have a partly filled band, so its energy may depend more than usual on the coverage; the search also met a lower product of a reaction, at -2.51 eV in r²SCAN+rVV10; its class is unchecked against measurements; its own record has a doubt", "r²SCAN+rVV10": -1.93, "rev-vdW-DF2": -2.05, "RPBE-D3": -1.97, "HSE06-D3": -1.29}, {"member": "GaN(0001), with NH₂ on three in four of the top Ga atoms and NH₃ on the rest", "note": "1.0 per nm²; Cl partly bonded to the surface's N at 2.48 Å, hydrogen-bonded; its class is unchecked against measurements", "r²SCAN+rVV10": -1.33, "rev-vdW-DF2": -1.33, "RPBE-D3": -1.29, "HSE06-D3": -1.19, "ωB97M-V": -0.92}, {"member": "GaN(0001), with OH on three in four of the top Ga atoms and H₂O on the rest", "note": "1.0 per nm²; Cl partly bonded to the surface's O at 2.33 Å, hydrogen-bonded; counted from a metastable form of the clean slab; its class is unchecked against measurements", "r²SCAN+rVV10": -0.89, "rev-vdW-DF2": -0.95, "RPBE-D3": -0.77, "HSE06-D3": -0.76, "ωB97M-V": -0.48}], "agreement": {"margin": 0.05, "all methods": {"on_each_member's_sign": {"agree": 5, "disagree": 0}, "on_each_pair's_order": {"agree": 8, "disagree": 1, "too_close_to_tell": 1}}, "rev-vdW-DF2 against r²SCAN+rVV10": {"on_each_member's_sign": {"agree": 5, "disagree": 0}, "on_each_pair's_order": {"agree": 10, "disagree": 0}, "mean_difference": -0.054, "mean_absolute_difference_as_percent_of_the_mean_size": 3.8, "mean_absolute_difference_in_changes_between_members_as_percent_of_their_mean_size": 9.9}, "RPBE-D3 against r²SCAN+rVV10": {"on_each_member's_sign": {"agree": 5, "disagree": 0}, "on_each_pair's_order": {"agree": 10, "disagree": 0}, "mean_difference": 0.126, "mean_absolute_difference_as_percent_of_the_mean_size": 10.1, "mean_absolute_difference_in_changes_between_members_as_percent_of_their_mean_size": 30.8}, "HSE06-D3 against r²SCAN+rVV10": {"on_each_member's_sign": {"agree": 5, "disagree": 0}, "on_each_pair's_order": {"agree": 9, "disagree": 1}, "mean_difference": 0.4, "mean_absolute_difference_as_percent_of_the_mean_size": 28.4, "mean_absolute_difference_in_changes_between_members_as_percent_of_their_mean_size": 69.9}, "ωB97M-V against r²SCAN+rVV10": {"on_each_member's_sign": {"agree": 3, "disagree": 0}, "on_each_pair's_order": {"agree": 2, "disagree": 0, "too_close_to_tell": 1}, "mean_difference": 0.47, "mean_absolute_difference_as_percent_of_the_mean_size": 43.5, "mean_absolute_difference_in_changes_between_members_as_percent_of_their_mean_size": 40.9}}}]}